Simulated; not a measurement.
{"property": "local vibrational modes of a defect", "host": "wurtzite AlN", "formula": "AlN", "defect": "Sc on a site of Al paired with an interstitial N", "symbol": "Sc_Al–N_i", "charge": "-3", "space_group_of_the_host": "P6_3mc", "series": ["Local modes of an interstitial N paired with another defect, in wurtzite AlN", "Local modes of Sc_Al–N_i in wurtzite AlN, by charge", "Local modes of Sc_Al–N_i(-3) across hosts"], "method": "Every value is calculated by DFT, and not measured, in the plane-wave PAW program VASP 6.6.1, and is in the meta-GGA r²SCAN unless it's under another method's name. The cell has 160 sites, on the lattice of r²SCAN in our DFT code, with one mean-value k-point, a cutoff of 500 eV and the PAW files Al, N_GW_new and Sc_sv_GW. Its charge has a uniform background, and its forces no correction for that. Each run began with a rough one in PBEsol, from neutral atoms, whose mismatch in charge can set off a BRMIX warning there. The form and spin that it starts from were the lowest at this charge in HSE06, in a search of many sites, shapes and spins in our DFT code, on an earlier build, in which this charge is stable for some Fermi levels. That leaves out states whose carrier spreads into the host's bands. Such a search misses a lower form in about 4% of cases. r²SCAN relaxed that start, and moved the light atom (N#1) by ±0.02 Å along three axes. The other force constants began as the perfect supercell's in r²SCAN, with guessed springs for new bonds. Those that a local mode needs were then calculated, by further moves along it, until at least 95% of it lay along calculated moves. That analysis is by our own code. To compare methods, r²SCAN, the screened hybrid HSE06 and the GGAs PBEsol and RPBE were each set to relax the defect in a cell of 72 sites with one k-point, and to move it there along the highest of those modes, up to three (only the highest of a degenerate set), allowing for a small change in their shape. All keep that one lattice. Each method's own would change its values. There is no dispersion term, spin–orbit coupling, temperature or zero-point expansion of the lattice.", "lab_check": "For modes of heavier atoms, r²SCAN passed a check against 45 measured lines in semiconductors, with none in an oxide. It found no mode for one. Its harmonic values of the rest were 2.0% off on average and 9% at worst, and its changes between defects in one host were 8% off, with the right sign in 269 of the 270 that were over 3%. HSE06 was about 2% off, and PBEsol and RPBE 3 to 4% too low. Over both H and heavier atoms, 45 isotope shifts were 4.6% off. Most of the measured lines were read in abstracts, reviews and tables, and no mode in a gap of the host's bands was among them.", "known_error": "Most defects' modes in such crystals differ by under 3% between this cell and a smaller one. But among those for which the smaller was given up, as here, they differed by up to 15%, and no cell larger than this one was tried. Harder PAW files at 950 eV changed 115 defects' modes by 0.5% on average and 7% at most. Moving every atom changed three defects' by at most 0.2%. A mode near a band's edge can count as local in one cell and not in another, and one can be missed if it's weakly localised, above all in a gap, or if it lies mostly on a displaced neighbour. Under 1,000 cm⁻¹ HSE06's values, which come from its forces, are now and then rough. ", "definitions": "A local mode here lies outside the perfect crystal's phonon bands (over 1% above their top, or in a gap and 2.5% clear of them), and has at least 30% of its kinetic energy on the light atoms and their neighbours. The defect's other atoms may have modes of their own, which are given apart, and only where they were calculated and lie over 2% above the bands. The point group is that of the atoms within about 3 Å of the defect, to 0.05 Å. Modes that it makes degenerate are given as one, at their mean, since the cell's shape and its k-points can split them, and can lower the point group too. Wavenumbers are harmonic unless they're called anharmonic, and are for each element's commonest isotope. Whether a mode shows in infrared absorption or Raman scattering isn't calculated. A light atom's force constants and own wavenumbers are with every other atom held, along its three principal axes, and aren't lines of a spectrum. Its quartiles are those of the wavenumbers among which its kinetic energy along that axis is shared once all atoms move. Inside the host's bands these are rough, since they rest mostly on the perfect crystal's force constants, and are no sharp lines. A small v is a vacancy.", "notes": ["A smaller cell, of 72 sites, was tried first and given up. A light atom's bond came out 1.5% off the search's."], "structure_in_r²SCAN": {"shape": "One Sc lies on a 4-fold site of Al, with 5 N at 2.09 to 2.14 Å. One N lies between the sites, with 5 Al at 1.91 to 2.03 Å, 1 Sc at 2.11 Å and 3 N at 2.28 to 2.33 Å. Those two atoms are 2.11 Å apart.", "point_group": "Cs", "atoms_Å": {"N#1": "0.000 0.000 0.000", "Al#2": "1.405 -0.822 -1.001", "Al#3": "0.003 1.666 -1.011", "Al#4": "-1.442 -0.849 -1.018", "Al#5": "1.395 0.817 1.198", "Al#6": "-0.014 -1.641 1.198", "Sc#7": "-1.514 0.861 1.195", "N#8": "1.803 -1.065 0.906", "N#9": "-1.821 -1.183 0.825", "N#10": "0.083 2.167 0.840", "Al#11": "-3.301 -1.893 1.392", "Al#12": "-0.034 3.812 1.395", "Al#13": "3.242 -1.891 1.412"}, "largest_force_left_eV/Å": 0.007}, "electrons_in_r²SCAN": {"net_spin_μB": 0, "least_gap_within_one_spin_at_the_k_point_eV": 3.54, "energies_of_other_net_spins_above_it_unrelaxed_with_72_sites_and_one_k_point_eV": {"2 μB": 3.63}}, "top_of_the_host's_phonon_bands_in_r²SCAN": "898 cm⁻¹, from the force constants of a perfect cell of 160 sites. Those lack the long-range field of the longest longitudinal optical waves, which may lie higher, or in a gap. Without that field a gap among the optical bands can also close, and a mode in it then isn't listed.", "local_modes": [{"r²SCAN_wavenumber_cm⁻¹": 1093, "degeneracy": 1, "lies": "22% above the host's phonon bands", "motion": "It's mostly a motion of other atoms, with under a tenth of its kinetic energy on N#1.", "shares_of_its_kinetic_energy": {"N#8": 0.75, "Al#13": 0.13, "N#1": 0.1}, "moves_for_a_longest_of_1": {"N#1": "-0.30 0.18 -0.09", "N#8": "0.83 -0.47 0.31", "Al#13": "-0.25 0.14 -0.08"}, "changes_of_bonds_with_those_moves": {"N#1–Al#2": 0.25, "N#1–Al#3": -0.23, "N#1–Al#4": -0.21, "N#1–Al#5": 0.18, "N#1–Al#6": 0.19, "N#1–Sc#7": -0.26, "N#1–N#8": 1.35, "N#1–N#10": -0.14}, "isotopes_in_r²SCAN": [{"change": "¹⁵N in place of ¹⁴N at N#1", "wavenumber_cm⁻¹": 1090, "shift_cm⁻¹": -3.4}, {"change": "¹⁵N in place of ¹⁴N at N#8", "wavenumber_cm⁻¹": 1066, "shift_cm⁻¹": -27.4}], "by_method_with_72_sites_and_one_k_point_cm⁻¹": {"r²SCAN": 1077, "HSE06": 1077, "PBEsol": 1045, "RPBE": 1052}, "methods'_range_as_%_of_their_mean": 3.0}, {"r²SCAN_wavenumber_cm⁻¹": 1065, "degeneracy": 1, "lies": "18% above the host's phonon bands", "motion": "It's mostly a motion of other atoms, with under a tenth of its kinetic energy on N#1.", "shares_of_its_kinetic_energy": {"N#9": 0.72, "Al#11": 0.13, "N#1": 0.08, "N#10": 0.04}, "moves_for_a_longest_of_1": {"N#1": "0.24 0.21 -0.06", "Al#6": "0.06 0.00 0.00", "N#9": "-0.85 -0.41 0.33", "N#10": "0.03 -0.20 -0.08", "Al#11": "0.26 0.12 -0.10", "Al#12": "0.00 0.05 0.02"}, "changes_of_bonds_with_those_moves": {"N#1–Al#2": -0.13, "N#1–Al#3": -0.24, "N#1–Al#4": 0.24, "N#1–Al#5": -0.24, "N#1–Al#6": 0.21, "N#1–Sc#7": 0.11, "N#1–N#9": 1.31, "N#1–N#10": -0.41}, "isotopes_in_r²SCAN": [{"change": "¹⁵N in place of ¹⁴N at N#1", "wavenumber_cm⁻¹": 1062, "shift_cm⁻¹": -2.5}, {"change": "¹⁵N in place of ¹⁴N at N#9", "wavenumber_cm⁻¹": 1036, "shift_cm⁻¹": -28.2}], "by_method_with_72_sites_and_one_k_point_cm⁻¹": {"r²SCAN": 1050, "HSE06": 1049, "PBEsol": 1018, "RPBE": 1025}, "methods'_range_as_%_of_their_mean": 3.0}, {"r²SCAN_wavenumber_cm⁻¹": 1054, "degeneracy": 1, "lies": "17% above the host's phonon bands", "motion": "It's mostly a motion of other atoms, with under a tenth of its kinetic energy on N#1.", "shares_of_its_kinetic_energy": {"N#10": 0.73, "Al#12": 0.13, "N#1": 0.05, "N#9": 0.04}, "moves_for_a_longest_of_1": {"N#1": "0.04 -0.24 -0.10", "Al#5": "0.02 -0.05 -0.01", "N#9": "-0.20 -0.12 0.07", "N#10": "-0.05 0.94 0.33", "Al#11": "0.07 0.04 -0.03", "Al#12": "0.02 -0.29 -0.09"}, "changes_of_bonds_with_those_moves": {"N#1–Al#2": -0.22, "N#1–Al#3": 0.15, "N#1–Al#4": -0.15, "N#1–Al#5": 0.12, "N#1–Al#6": -0.16, "N#1–Sc#7": 0.18, "N#1–N#9": 0.18, "N#1–N#10": 1.26}, "isotopes_in_r²SCAN": [{"change": "¹⁵N in place of ¹⁴N at N#1", "wavenumber_cm⁻¹": 1052, "shift_cm⁻¹": -1.9}, {"change": "¹⁵N in place of ¹⁴N at N#10", "wavenumber_cm⁻¹": 1027, "shift_cm⁻¹": -26.6}], "by_method_with_72_sites_and_one_k_point_cm⁻¹": {"r²SCAN": 1043, "HSE06": 1042, "PBEsol": 1012, "RPBE": 1019}, "methods'_range_as_%_of_their_mean": 3.0}], "light_atoms_in_r²SCAN": [{"atom": "N#1", "neighbours_Å": {"Al#2": 1.911, "Al#3": 1.949, "Al#4": 1.959, "Al#5": 2.012, "Al#6": 2.032, "Sc#7": 2.113, "N#8": 2.282, "N#9": 2.323, "N#10": 2.325}, "principal_axes": [{"axis": "-0.84 0.50 0.20", "force_constant_eV/Å²": 30.6, "own_wavenumber_cm⁻¹": 771, "quartiles_cm⁻¹": [700, 760, 860]}, {"axis": "0.51 0.86 0.01", "force_constant_eV/Å²": 24.7, "own_wavenumber_cm⁻¹": 692, "quartiles_cm⁻¹": [640, 670, 750]}, {"axis": "0.17 -0.11 0.98", "force_constant_eV/Å²": 19.5, "own_wavenumber_cm⁻¹": 615, "quartiles_cm⁻¹": [490, 570, 680]}]}], "bonds_by_method_with_72_sites_and_one_k_point_Å": {"mean from N#1 to Al#2, Al#3 and Al#4": {"r²SCAN": 1.943, "HSE06": 1.945, "PBEsol": 1.952, "RPBE": 1.953}}, "host_crystal": {"primitive_cell_Å": ["3.1071 0.0000 0.0000", "-1.5536 2.6908 0.0000", "0.0000 0.0000 4.9789"], "supercell_matrices": {"160 sites": [[-4, 0, 0], [1, -2, 2], [2, 5, 0]], "72 sites": [[-3, -1, -1], [3, 1, -1], [0, -3, 1]]}}, "run_times": ["r²SCAN relaxation, force constants and local modes, in VASP, in the small cell (73 atoms): 4,169 s on 16 vCPUs (Intel Xeon).", "r²SCAN relaxation, force constants and local modes, in VASP, in the main cell (161 atoms): 7,946 s on 16 vCPUs (Intel Xeon).", "r²SCAN relaxation and displacements, in VASP, in the small cell (73 atoms): 1,148 s on 16 vCPUs (AMD EPYC).", "HSE06 relaxation and displacements, in VASP, in the small cell (73 atoms): 1,849 s on 16 vCPUs (AMD EPYC).", "PBEsol relaxation and displacements, in VASP, in the small cell (73 atoms): 318 s on 16 vCPUs (AMD EPYC).", "RPBE relaxation and displacements, in VASP, in the small cell (73 atoms): 266 s on 16 vCPUs (Intel Xeon).", "r²SCAN single point at another spin, in VASP, in the small cell (73 atoms): 111 s on 16 vCPUs (Intel Xeon)."]}